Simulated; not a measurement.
{"property": "nucleation of a metal on a surface: a small cluster, flat against heaped", "metal": "Pt", "atoms": 4, "substrate": "monolayer MoS₂", "series": ["Pt clusters on monolayer MoS₂, by the number of atoms", "Clusters of 4 atoms on monolayer MoS₂, by the metal", "Clusters of 4 Pt atoms, by the substrate"], "slab": "It's one free-standing layer. Its cell has 48 atoms.", "method": "Plane-wave PAW DFT, with a dipole correction, a 2×2 k-mesh and 0.03 eV of Gaussian smearing, from which the energies are extrapolated to none. r²SCAN+rVV10 (cutoff 570 eV) chose the structures. PBEsol (420 eV) and rev-vdW-DF2 (420 eV) relaxed those again wherever they give a value, with no wider search. Each of these has its own lattice constant. HSE06+D3(BJ) (420 eV) gives single points on r²SCAN+rVV10's structures. In the DFT code each final energy had a search for lower electronic states with collinear spins, which doesn't try every magnetic order. There is no spin–orbit, zero-point or thermal term, and no vibrations were calculated. The free atom is in each method's lowest state, which needn't be the real atom's.", "search": "The learned potentials PET-MAD-S v1.6.0 and PET-OMat-S v1.0.0 (with D3) and a third one relaxed 450 random, grown and altered starts, and any that split or came within 4.3 Å of its periodic image was dropped. r²SCAN+rVV10 at 450 eV on a 1×1 k-mesh shifted off Γ began to relax 20 of their low structures, and went on with 5, of which 2 had the full settings. A potential also chose some of the relaxations' steps, but every structure here ends on DFT's own forces (at most 0.06 eV/Å, or 0.08 in the other relaxed methods).", "definitions": "A cluster is heaped if an atom sits on top of others, or stands over 1.2 Å above one and clearly further from the slab, so an upright one counts. Any other is called flat, and can be tilted, puckered or even three-dimensional. Either may be a saddle. One under which a bond of the slab has parted counts apart, as reacted. Reactions, alloying and defects weren't searched for. But for their difference, the energies are of the lower of flat and heaped, and a positive binding is a gain.", "known_errors": "This method missed our own marks against measurements. In r²SCAN+rVV10, dimers' binding on metals had a median error of 47% (0.09 eV; always guessing the measured median gives 34%), too strong in 6 of 14, with the right sign in 10 of 11 changes over 0.1 eV. Lone atoms' binding, nearly all on metals, had a median error of 26% (0.53 eV; always guessing the measured median gives 15%), too strong in 21 of 26, with the right sign in 48 of 62 changes over 0.1 eV. Whether the flat cluster of six is the lower gave the observed wetting in 50 of 59 pairs, and wrongly said 'wets' in 9 and 'does not wet' in 0, while guessing that metals alone are wetted gets 50. No nitride, silica or passivated face was among these. A search of twice the effort from another seed, on 25 random pairs of this sort, ended over 0.1 eV lower for 8 of 129 structures and as much higher for 1 (by at most 1.2 eV, or 11% of that one's binding against free atoms). It found 6 forms that the first hadn't, and missed 3. With a denser mesh (and a metal one layer thicker) or a wider sheet, the binding per atom of 12 clusters of four against free atoms moved by at most 0.09 eV (2%). Heaped less flat moved by at most 0.11 eV (10% of its mean size), but for one case whose new search missed the lowest heap, by 2.0 eV.", "doubts": ["Some of these results are doubtful; see the notes after them."], "energies_eV": {"heaped less flat, for the whole cluster (positive if flat is lower)": {"r²SCAN+rVV10": -1.42, "PBEsol": -1.34, "rev-vdW-DF2": -1.31, "HSE06+D3(BJ)": -1.37}, "binding per atom, against lone adatoms": {"r²SCAN+rVV10": 0.92, "PBEsol": 0.71, "rev-vdW-DF2": 0.86, "HSE06+D3(BJ)": 0.74}, "binding of the last atom, against a lone adatom": {"r²SCAN+rVV10": 2.02, "PBEsol": 1.69, "rev-vdW-DF2": 1.83}, "energy per atom over the bulk metal": {"r²SCAN+rVV10": 2.09, "PBEsol": 2.1, "rev-vdW-DF2": 1.96}, "binding per atom, against free atoms": {"r²SCAN+rVV10": 4.02, "PBEsol": 4.32, "rev-vdW-DF2": 3.94, "HSE06+D3(BJ)": 3.73}, "binding against two clusters, of 2 and 2 atoms": {"r²SCAN+rVV10": 3.03, "PBEsol": 2.19, "rev-vdW-DF2": 2.84, "HSE06+D3(BJ)": 2.46}}, "agreement_on_the_sign": {"heaped less flat, for the whole cluster (positive if flat is lower)": "all 4 methods agree", "binding per atom, against lone adatoms": "all 4 methods agree"}, "structures_in_r²SCAN+rVV10": {"surface_cell_ang": [[12.69, 0.0], [6.34, 10.99]], "flat": {"shape": "planar", "raised_atoms": 0, "distances_between_neighbours_ang": [2.57, 2.58, 2.6, 2.6, 2.67], "each_atom's_nearest_in_the_slab_ang": ["S 2.20", "S 2.18", "S 2.21", "S 2.17"], "heights_over_the_clean_slab's_highest_atom_but_H_ang": [2.18, 2.14, 2.19, 2.11], "largest_move_of_a_slab_atom_but_H_ang": 0.07, "bader_charge_e": 0.01, "atoms'_Hirshfeld_moments_muB": [0.4, 0.4, 0.4, 0.3], "moment_of_the_cell_muB": 2.0, "highest_filled_and_lowest_empty_level_on_the_mesh_from_the_vacuum_eV": [-5.24, -4.71], "binding_within_the_cluster_lifted_off_and_frozen_eV": 10.52, "binding_of_that_frozen_cluster_to_the_slab_eV": 4.15, "distance_to_its_periodic_image_ang": 9.1, "atoms_from_its_middle_ang": ["Pt -1.33 -0.01 0.02", "Pt 0.00 -2.21 -0.01", "Pt 1.34 0.00 0.04", "Pt 0.00 2.22 -0.04"], "nearest_slab_atoms_ang": ["S -0.02 2.83 -2.13", "S -0.02 -2.77 -2.12", "S -1.67 0.03 -2.15", "S 1.63 0.03 -2.16"]}, "heaped": {"shape": "three-dimensional", "raised_atoms": 1, "distances_between_neighbours_ang": [2.55, 2.55, 2.55, 2.63, 2.63, 2.63], "each_atom's_nearest_in_the_slab_ang": ["S 2.17", "S 2.17", "S 4.60", "S 2.17"], "heights_over_the_clean_slab's_highest_atom_but_H_ang": [2.14, 2.14, 4.19, 2.14], "largest_move_of_a_slab_atom_but_H_ang": 0.05, "bader_charge_e": 0.01, "atoms'_Hirshfeld_moments_muB": [0.5, 0.5, 0.2, 0.5], "moment_of_the_cell_muB": 2.0, "highest_filled_and_lowest_empty_level_on_the_mesh_from_the_vacuum_eV": [-4.71, -4.3], "binding_within_the_cluster_lifted_off_and_frozen_eV": 10.99, "binding_of_that_frozen_cluster_to_the_slab_eV": 5.11, "distance_to_its_periodic_image_ang": 10.1, "atoms_from_its_middle_ang": ["Pt 1.32 0.76 -0.51", "Pt -1.31 0.76 -0.51", "Pt 0.00 0.00 1.54", "Pt 0.00 -1.52 -0.51"], "nearest_slab_atoms_ang": ["S 1.63 0.94 -2.66", "S 0.00 -1.88 -2.66", "S -1.63 0.94 -2.66"]}}, "states_in_HSE06+D3(BJ)": {"flat": {"moment_of_the_cell_muB": 2.0, "highest_filled_and_lowest_empty_level_on_the_mesh_from_the_vacuum_eV": [-5.4, -4.33]}, "heaped": {"moment_of_the_cell_muB": 2.0, "highest_filled_and_lowest_empty_level_on_the_mesh_from_the_vacuum_eV": [-5.2, -3.94]}, "clean slab": {"band_edges_from_the_vacuum_on_a_3x3_mesh_through_Gamma_eV": [-6.38, -4.23]}, "D3's_part_of_heaped_less_flat_which_can_jump_with_coordination_eV": 0.34}, "lone_adatom": {"binding_against_the_free_atom_eV": {"r²SCAN+rVV10": 3.11, "PBEsol": 3.61, "rev-vdW-DF2": 3.08, "HSE06+D3(BJ)": 3.0}, "in_r²SCAN+rVV10": {"each_atom's_nearest_in_the_slab_ang": ["S 2.28, S 2.28, S 2.28"], "heights_over_the_clean_slab's_highest_atom_but_H_ang": [1.21], "largest_move_of_a_slab_atom_but_H_ang": 0.17, "bader_charge_e": 0.09, "atoms'_Hirshfeld_moments_muB": [0.0], "moment_of_the_cell_muB": 0.0, "highest_filled_and_lowest_empty_level_on_the_mesh_from_the_vacuum_eV": [-5.75, -4.12]}}, "free_atom's_unpaired_electrons": {"r²SCAN+rVV10": 2.0, "PBEsol": 2.0, "rev-vdW-DF2": 2.0, "HSE06+D3(BJ)": 2.0}, "bulk_metal_cohesive_energy_eV": {"r²SCAN+rVV10": 6.11, "PBEsol": 6.41, "rev-vdW-DF2": 5.9}, "clean_slab_in_r²SCAN+rVV10": {"band_edges_from_the_vacuum_on_a_3x3_mesh_through_Gamma_eV": [-6.16, -4.39]}, "other_runs": "Those of the lone adatom, the clean slab and the other references are in this pair's record of two atoms, and each smaller cluster's in its own.", "notes_on_the_results": {"doubts": ["The program questioned the state or energy of the free atom in PBEsol (fractionally_occupied_shell) and the free atom in rev-vdW-DF2 (fractionally_occupied_shell)."]}, "run_times": ["relaxations with a learned potential, and not DFT, 5 runs (52 atoms): 1 to 7 s each on one shared H100.", "search for a cluster's structures on the learned potential PET-MAD-S v1.6.0 (52 atoms): 149 s on 8 vCPUs (AMD EPYC).", "search for a cluster's structures on the learned potential PET-OMat-S v1.0.0 (52 atoms): 158 s on 8 vCPUs (AMD EPYC).", "r²SCAN+rVV10 points of a first look at a cluster, in the DFT code, 11 runs (52 atoms): 51 to 243 s each on 8 vCPUs (AMD EPYC, Intel Xeon).", "r²SCAN+rVV10 points of a first look at a cluster (first steps chosen on PET-OMat-S v1.0.0, corrected to them), in the DFT code, 7 runs (52 atoms): 96 to 166 s each on 8 vCPUs (AMD EPYC, Intel Xeon).", "r²SCAN+rVV10 points of a first look at a cluster (first steps chosen on PET-MAD-S v1.6.0, corrected to them), in the DFT code, 2 runs (52 atoms): 63 to 139 s each on 8 vCPUs (AMD EPYC).", "r²SCAN+rVV10 points that relax a cluster (first steps chosen on PET-OMat-S v1.0.0, corrected to them), in the DFT code, 2 runs (52 atoms): 821 to 1,069 s each on 8 vCPUs (Intel Xeon).", "r²SCAN+rVV10 points that relax a cluster (first steps chosen on PET-MAD-S v1.6.0, corrected to them), in the DFT code (52 atoms): 36 s on 8 vCPUs (AMD EPYC).", "r²SCAN+rVV10 points that relax a cluster, in the DFT code, 2 runs (52 atoms): 49 to 202 s each on 8 vCPUs (AMD EPYC).", "r²SCAN+rVV10 points that relax a cluster, with the search for lower states (first steps chosen on PET-MAD-S v1.6.0, corrected to them), in the DFT code (52 atoms): 438 s on 16 vCPUs (AMD EPYC).", "r²SCAN+rVV10 points that relax a cluster, with the search for lower states, in the DFT code (52 atoms): 617 s on 16 vCPUs (Intel Xeon).", "PBEsol points that relax a cluster, with the search for lower states (first steps chosen on PET-MAD-S v1.6.0, corrected to them), in the DFT code (52 atoms): 196 s on 16 vCPUs (Intel Xeon).", "rev-vdW-DF2 points that relax a cluster, with the search for lower states (first steps chosen on PET-MAD-S v1.6.0, corrected to them), in the DFT code (52 atoms): 186 s on 16 vCPUs (AMD EPYC).", "HSE06+D3(BJ) single point of a cluster on its slab, with the search for lower states, in the DFT code, 2 runs (52 atoms): 48 s each on one H200.", "r²SCAN+rVV10 single points of a cluster lifted off its slab, with the search for lower states, in the DFT code, 2 runs (4 atoms): 302 to 396 s each on 8 vCPUs (AMD EPYC, Intel Xeon).", "PBEsol points that relax a cluster, with the search for lower states, in the DFT code (52 atoms): 143 s on 16 vCPUs (Intel Xeon).", "rev-vdW-DF2 points that relax a cluster, with the search for lower states, in the DFT code (52 atoms): 225 s on 16 vCPUs (Intel Xeon)."]}